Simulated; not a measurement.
{"property": "how strain changes a point defect's energies", "host": "zinc-blende GaAs", "formula": "GaAs", "defect": "Mg on a site of Ga paired with S on a site of As", "symbol": "Mg_Ga–S_As", "method": "Plane-wave PAW DFT, in a supercell of 256 sites with one k-point away from Γ, Gaussian smearing of 0.01 eV and no symmetry, at 0 K and without vibrations, dispersion or spin–orbit coupling. Each charge starts from its own lowest site, structure and spin, which a search of many sites, rebonded shapes and random moves had found in r²SCAN and HSE06, without strain and with an older build. HSE06 relaxed the atoms to 0.005 eV/Å without strain, and to 0.01 at each strain of the series. DD-r²SCAN and r²SCAN each moved the atoms again, without strain. Each method has its own lattice and elastic constants, and its cutoff's middle is 390 eV in HSE06, 450 eV in DD-r²SCAN and 450 eV in r²SCAN. DD-r²SCAN is a dielectric-dependent global hybrid on r²SCAN, whose 8.6% of exact exchange is the inverse of r²SCAN's optical permittivity. G₀W₀ gives only the slope of the host's gap, on r²SCAN's orbitals and lattice and among 6×6×6 k-points, and warned that its gap or screening isn't converged. Each relaxed cell was searched for lower electronic states. A strained one starts from the unstrained structure and magnetic order, so another form may come lower under strain. Dipoles come from the stress less the perfect supercell's, averaged over the defect's own symmetry.", "known_error": "Against measurements, and as a share of their mean size, HSE06 missed the volumes of 12 dopants in Si, Ge, GaAs and diamond by 20% on average, the pressure shifts of 16 levels in Si, Ge, GaAs and InP by 19%, and the traceless dipoles of 6 defects in Si and diamond by 26%, with every clear sign right. Most of those levels' shifts are largely the band's own. No other host was checked, and so no oxide or nitride.", "definitions": "Strain and stress are positive in tension. The conventional cell's a lies along x and its b in the plane of x and y, and tensors are listed as xx, yy, zz, yz, xz and xy. The elastic dipole is minus the formation energy's slope in the strain, with the atoms' chemical potentials fixed. The relaxation volume is that energy's slope in the pressure, where 1 Å³ is 6.24 meV/GPa. It's the crystal's change of volume at a fixed number of sites. An atom's listed neighbours are only its nearest, and may leave out bonds that are over about a tenth longer. Under biaxial strain the crystal is a film on the named plane with a free face, and under uniaxial stress a bar along the named direction with free sides, both by linear elasticity. Slopes are for the printed orientation under each equivalent plane or direction. The series takes at each sign the one that lowers the energy most, as if the defect could turn.", "notes": [], "host_crystal": {"space_group": "F-43m", "a_b_c_Å": {"HSE06": [5.684, 5.684, 5.684], "DD-r²SCAN": [5.658, 5.658, 5.658], "r²SCAN": [5.668, 5.668, 5.668]}, "volume_per_atom_Å3": {"HSE06": 22.95, "DD-r²SCAN": 22.64, "r²SCAN": 22.76}, "bulk_modulus_GPa": {"HSE06": 72, "DD-r²SCAN": 75, "r²SCAN": 72}, "elastic_constants_in_HSE06_GPa": {"C11": 117, "C12": 50, "C44": 60}, "band_gap_eV": {"HSE06": 1.28, "DD-r²SCAN": 1.4, "r²SCAN": 0.96}, "gap_under_pressure_meV_per_GPa": {"HSE06": 117.0, "DD-r²SCAN": 113.9, "r²SCAN": 110.7, "G₀W₀": 123.9}}, "states": [{"charge": 0, "net_spin_μB": 0, "structure_in_HSE06": {"point_group_within_0.04_Å": "3m", "in_words": "One S has 3 Ga at 2.45 Å and 1 Mg at 2.51 Å, and lies 0.19 Å from a site of As, which in the perfect crystal has 4 neighbours at a mean 2.46 Å. One Mg has 1 S at 2.51 Å and 3 As at 2.56 Å, and lies 0.15 Å from a site of Ga, which in the perfect crystal has 4 neighbours at a mean 2.46 Å.", "nearest_atoms_Å": ["S -0.72 -0.72 -0.72", "Mg 0.72 0.72 0.72", "Ga 0.81 -2.07 -2.07", "Ga -2.07 0.81 -2.07", "Ga -2.07 -2.07 0.81", "As 2.25 -0.65 2.25", "As -0.65 2.25 2.25", "As 2.25 2.25 -0.65"]}, "Bader_charges_and_volumes_in_HSE06": "S -1.14 e and 30.1 Å³; Mg +1.59 e and 7.0 Å³; the perfect host's As -0.82 e and 29.4 Å³; the perfect host's Ga +0.82 e and 16.5 Å³", "elastic_dipole_eV": {"HSE06": [1.0, 1.0, 1.0, -0.1, -0.1, -0.1], "DD-r²SCAN": [1.2, 1.2, 1.2, -0.1, -0.1, -0.1], "r²SCAN": [1.2, 1.2, 1.2, -0.1, -0.1, -0.1]}, "relaxation_volume_Å3": {"HSE06": 2.3, "DD-r²SCAN": 2.6, "r²SCAN": 2.6}, "slopes_of_the_formation_energy": {"meV_per_%_of_biaxial_strain": {"(0 0 1), (0 1 0), (1 0 0)": {"HSE06": -12, "DD-r²SCAN": -14, "r²SCAN": -13}}, "meV_per_%_of_strain_under_uniaxial_stress": {"[1 1 0], [0 1 1], [1 0 1]": {"HSE06": -5, "DD-r²SCAN": -6, "r²SCAN": -5}, "[1 -1 0], [1 0 -1], [0 1 -1]": {"HSE06": -6, "DD-r²SCAN": -8, "r²SCAN": -8}}}}], "agreement_of_the_methods": "Each of the defect's volumes and slopes has 3 methods. Of the 2 that aren't close to zero, they agree on every sign, and their range is a median 15% of the largest size.", "series_in_HSE06": {"hydrostatic_pressure": {"volume_change_%": [-1.5, 0.0, 1.5], "pressure_GPa": [1.12, 0.0, -1.04], "band_gap_eV": [1.413, 1.285, 1.158], "charge_0": {"change_in_formation_energy_meV": [14, 0, -16], "mean_distance_from_S_to_its_3_nearest_Ga_Å": [2.434, 2.448, 2.462], "mean_distance_from_Mg_to_its_1_nearest_S_Å": [2.489, 2.507, 2.524]}}, "biaxial_strain_on_(0 0 1)_unless_another_is_named": {"strain_%": [-2.0, -1.0, 0.0, 1.0, 2.0], "stress_GPa": [-2.67, -1.29, 0.0, 1.2, 2.32], "volume_change_per_unit_strain": 1.15, "band_gap_eV": [1.392, 1.342, 1.285, 1.114, 0.947], "charge_0": {"change_in_formation_energy_meV": [9, 8, 0, -15, -36], "mean_distance_from_S_to_its_3_nearest_Ga_Å": [2.426, 2.437, 2.448, 2.459, 2.471], "mean_distance_from_Mg_to_its_1_nearest_S_Å": [2.483, 2.494, 2.507, 2.519, 2.532]}}, "uniaxial_stress_along_[1 1 0]_unless_another_is_named": {"strain_%": [-1.0, 0.0, 1.0], "stress_GPa": [-1.25, 0.0, 1.19], "volume_change_per_unit_strain": 0.56, "band_gap_eV": [1.27, 1.285, 1.2], "charge_0": {"direction": ["[1 1 0]", null, "[1 -1 0]"], "change_in_formation_energy_meV": [4, 0, -8], "mean_distance_from_S_to_its_3_nearest_Ga_Å": [2.445, 2.448, 2.456], "mean_distance_from_Mg_to_its_1_nearest_S_Å": [2.497, 2.507, 2.509]}}}, "run_times": ["HSE06 relaxation and search for lower states of the perfect supercell, in the DFT code (256 atoms): 90 s on one H200.", "HSE06 relaxation and search for lower states, in the DFT code (256 atoms): 100 s on one H100.", "HSE06 relaxations and searches for lower states under strain of the perfect supercell, in the DFT code, 4 runs (256 atoms): 169 to 311 s each on one H200.", "HSE06 relaxations and searches for lower states under strain, in the DFT code (256 atoms): 766 s on one H100.", "DD-r²SCAN relaxation and search for lower states of the perfect supercell, in the DFT code (256 atoms): 122 s on one H200.", "DD-r²SCAN relaxation and search for lower states, in the DFT code (256 atoms): 134 s on one H100.", "r²SCAN relaxation and search for lower states of the perfect supercell, in the DFT code (256 atoms): 281 s on 32 vCPUs (AMD EPYC).", "r²SCAN relaxation and search for lower states, in the DFT code (256 atoms): 520 s on 32 vCPUs (Intel Xeon 6975P-C)."]}